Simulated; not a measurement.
{"material": "Pm-3m ZrRu(100) on R-3c Ga₂O₃(01-12)", "family": "metals on semiconductors and insulators", "design": {"substrate": "Ga2O3 R-3c", "film": "ZrRu", "fit": 1}, "method": "One abrupt interface between two stoichiometric slabs in vacuum, at 0 K, with the film strained to the substrate. Indices are on the axes of each space group's standard setting. Each crystal was relaxed beforehand in r²SCAN+rVV10 in VASP. The learned potential PET-MAD ranked its faces and endings, and with D3 chose the arrangement, and but for magnetic metals and some other magnets set the film's thinning and inner displacements and each slab's far face, which DFT holds as they are. r²SCAN+rVV10 in our DFT code (PAW, 480 eV, dipole correction) relaxed up to 6 Å on each side of the interface, and the same atoms of each slab alone, for up to three pairs of endings. The values are those of the pair with the highest work of separation less the cost of its two cuts, which is the potential's less what the bare slabs gain in DFT. Band edges are those of the unstrained bulk crystals in HSE06, plus any spin–orbit shift from r²SCAN in VASP, lined up by the atoms' potentials in each slab's middle, and followed to the interface along any field there.", "check_against_measurements": {"summary": "The barriers were compared with published measurements on 249 pairs, whatever face was measured and with a pair's two barriers related by its measured gap, and were 0.45 eV off for electrons and 0.53 for holes (root mean square), with the largest misses on wide gaps. Their differences between two substrates under one metal beat predicting none, though for electrons only narrowly without the gaps of over 5 eV, but those between two metals on one substrate didn't: they were 0.44 eV off against 0.38, though 70% of those measured at 0.2 eV or more had the right sign. The works were compared with those of 62 pairs, mostly from liquid drops on ceramics or glass and then raised by 28% (the median by which the solid metals' calculated surface energies exceed their liquids' measured surface tensions), and were 0.76 J/m² too high on average, most of all on nitrides, SiC and diamond, and their differences were worse than predicting none (1.04 against 0.54 J/m²). The dipole is unchecked. Where two metals' barriers were calculated to differ by 0.65 eV or more, the measured difference was typically a third of that, so a ranking of metals is the calculation's, and may not hold in real contacts. The 25 electron barriers that were calculated at 0.6 eV or less, with 1.5 eV or more for holes, were 0.5 eV too low on average. About a fifth of the library was added after this comparison: most of its magnets, ordered alloys and semimetals, every crystal of over 24 atoms, and those with Pr, Nd or a noble gas. Eleven electron barriers with those metals, seven of them Cr's, were then 0.77 eV off, or 0.43 without Cr on BN, which was 2.2 eV too low. Three more were stopped unfinished.", "properties": {"electron barrier": {"bar": "missed, with an error in a change of substrate of 0.63 eV, against a bar of 0.40 and 1.31 for predicting no change", "least_change_taken_as_resolved": "0.65 eV"}, "hole barrier": {"bar": "missed, with an error in a change of substrate of 0.80 eV, against a bar of 0.40 and 1.71 for predicting no change", "least_change_taken_as_resolved": "0.8 eV"}}, "failed": {"a barrier's change between two metals on one substrate": "an error of 0.44 eV, against a bar of 0.40 and 0.38 for predicting no change", "work of separation": "an error in a change of 1.04 J/m², against a bar of 0.45 and 0.54 for predicting no change"}}, "known_limit": "Against measurements of liquid metals on crystals with a gap, this method's works of separation did worse than predicting no change. They are those of ideal, clean faces, and can be many times the measured ones, above all on diamond, SiC and nitrides. Our DFT code often warns that a k-mesh, which is shifted off Γ, lacks the crystal's symmetry. For 107 bulk crystals with that warning, the HSE06 gaps were within 0.1 eV of VASP's. Its effect on the slabs is untested.", "warnings": ["Nothing tests how far the two crystals would react in time, or whether this interface could be grown. Other faces, endings or oxygen contents can give very different values."], "substrate": {"formula": "Ga2O3", "space_group": "R-3c", "lattice_lengths_A": [4.985, 4.985, 13.421], "face": "(01-12)", "cells_in_the_ending": 1, "outer_planes_before_relaxing": "O₂, Ga₂ at 0.3 Å, O₂ at 1.1 Å, Ga₂ at 1.9 Å", "on_the_relaxed_bare_face": "each element's outermost atom lies at a depth of 0.0 Å for O and 0.4 Å for Ga", "hse06_gap_eV": 4.63, "r2scan_rvv10_gap_without_spin_orbit_coupling_eV": 3.53, "spin_orbit_coupling_included": true, "bare_ionisation_energy_eV": 8.14, "bare_electron_affinity_eV": 3.51}, "film": {"formula": "ZrRu", "space_group": "Pm-3m", "lattice_lengths_A": [3.254, 3.254, 3.254], "face": "(100)", "cells_in_the_ending": 1, "outer_planes_before_relaxing": "Zr, Ru at 1.6 Å", "on_the_relaxed_bare_face": "each element's outermost atom lies at a depth of 0.0 Å for Zr and 1.5 Å for Ru", "note": "The lattice lengths are the unstrained crystal's, and the bare levels the strained film's.", "bare_work_function_eV": 4.19}, "fit": "5 cells of ZrRu(100) on 2 of Ga₂O₃(01-12), with [02-1] along [20-2-1], in 53.0 Å² and 140 atoms; the film is strained by +3.4% and −3.1% in the plane and −0.1% along its normal", "values": {"electron_barrier_eV": 0.76, "hole_barrier_eV": 3.88, "work_of_separation_J_per_m2": 3.14, "shortest_distance_across_A": 2.13, "interface_dipole_eV": -0.08}, "standard_errors": {}, "definitions": {"electron_barrier_eV": "The substrate's conduction edge less the Fermi level.", "hole_barrier_eV": "The Fermi level less the substrate's valence edge.", "work_of_separation_J_per_m2": "The energy to part the interface into two relaxed slabs, with the film still strained.", "shortest_distance_across_A": "The shortest distance between an atom of the substrate and one of the film.", "interface_dipole_eV": "How far joining raises the film's levels against the substrate's, from where a common vacuum level puts them."}, "search": ["the learned potential PET-MAD, with D3's dispersion, relaxed 32 placings of 2 pairs of endings, and has a work of separation of 3.30 J/m² for this one", "Ga₂O₃ ends, before relaxing and in one cell of its face, in O₂, Ga₂ at 0.3 Å, O₂ at 1.1 Å, Ga₂ at 1.9 Å", "ZrRu ends, before relaxing and in one cell of its face, in Zr, Ru at 1.6 Å"], "other_endings": ["in the same DFT with ZrRu ending in Ru, Zr at 1.6 Å, which ranks 1.10 J/m² behind: electron barrier 1.34 eV, hole barrier 3.30 eV, dipole −0.82 eV and work of separation 2.02 J/m², with a bare work function of 4.03 eV for ZrRu and Ru–O nearest across (its joined cell's furthest atom, of Ru, moved 0.37 Å)"], "bonding": "shortest distance across 2.13 Å (Zr–O, the film's atom first); contacts within 1.17 times their covalent radii and 0.7 Å of both atoms' shortest: Zr–O 15.1 per nm² at 2.13–2.55 Å, Zr–Ga 9.4 per nm² at 2.57–2.86 Å", "structure": {"cell_A": [[4.985, 5.32, 0.0], [-4.985, 5.32, 0.0], [0.0, 0.0, 43.2]], "symbols": "O O Ga Ga O O Ga Ga O O O O Ga Ga O O Ga Ga O O O O Ga Ga O O Ga Ga O O O O Ga Ga O O Ga Ga O O O O Ga Ga O O Ga Ga O O O O Ga Ga O O Ga Ga O O O O Ga Ga O O Ga Ga O O O O Ga Ga O O Ga Ga O O O O Ga Ga O O Ga Ga O O O O Ga Ga O O Ga Ga O O Ru Zr Ru Zr Ru Zr Ru Zr Ru Zr Ru Zr Ru Zr Ru Zr Ru Zr Ru Zr Ru Zr Ru Zr Ru Zr Ru Zr Ru Zr Ru Zr Ru Zr Ru Zr Ru Zr Ru Zr", "substrate_atoms": 100, "positions_from_the_learned_potential_A": [[0.73, 3.52, 6.75], [-3.22, 6.18, 6.75], [2.32, 2.64, 7.17], [-4.81, 5.3, 7.17], [-0.96, 6.75, 7.73], [3.45, 4.09, 7.73], [-0.04, 8.25, 8.55], [-2.45, 5.59, 8.55], [1.71, 2.19, 8.98], [0.78, 4.85, 8.98], [-1.72, 5.75, 10.33], [-0.77, 8.41, 10.33], [0.0, 10.3, 10.7], [-2.49, 7.65, 10.7], [1.51, 3.79, 11.46], [0.98, 1.13, 11.46], [2.49, 5.26, 12.22], [-0.0, 7.92, 12.22], [-0.76, 9.82, 12.56], [-1.74, 7.16, 12.56], [0.76, 2.76, 13.99], [-3.25, 5.42, 13.99], [-2.49, 7.32, 14.33], [-0.0, 9.98, 14.33], [-0.98, 6.13, 15.09], [-1.51, 8.79, 15.09], [-0.0, 7.6, 15.85], [2.49, 4.94, 15.85], [-3.25, 6.84, 16.19], [0.76, 4.18, 16.19], [3.25, 5.1, 17.62], [-0.76, 7.76, 17.62], [-0.0, 9.65, 17.96], [-2.49, 6.99, 17.96], [1.52, 3.12, 18.77], [-4.01, 5.79, 18.78], [2.5, 4.61, 19.46], [-0.02, 7.26, 19.46], [-0.76, 9.15, 19.79], [-1.74, 6.49, 19.84], [0.73, 2.12, 21.35], [1.74, 4.77, 21.3], [-2.51, 6.69, 21.59], [0.05, 9.29, 21.49], [-0.93, 5.48, 22.36], [-1.45, 8.09, 22.26], [-0.02, 7.0, 23.25], [2.67, 4.21, 23.08], [-3.03, 6.38, 23.75], [0.87, 3.67, 23.68], [0.73, 8.84, 6.75], [1.76, 6.18, 6.75], [2.32, 7.96, 7.17], [0.18, 5.3, 7.17], [-0.96, 1.43, 7.73], [-1.53, 4.09, 7.73], [-0.04, 2.93, 8.55], [2.54, 5.59, 8.55], [1.71, 7.51, 8.98], [-4.2, 4.85, 8.98], [3.26, 5.75, 10.33], [-0.77, 3.09, 10.33], [0.0, 4.99, 10.7], [2.49, 7.65, 10.7], [-3.47, 3.79, 11.46], [0.98, 6.45, 11.46], [-2.49, 5.26, 12.22], [-0.0, 2.6, 12.22], [-0.76, 4.5, 12.56], [3.25, 7.16, 12.56], [0.76, 8.08, 13.99], [1.74, 5.42, 13.99], [2.49, 7.32, 14.33], [-0.0, 4.66, 14.33], [4.01, 6.13, 15.09], [-1.51, 3.47, 15.09], [-0.0, 2.28, 15.85], [-2.49, 4.94, 15.85], [1.74, 6.84, 16.19], [0.76, 9.5, 16.19], [-1.74, 5.1, 17.62], [-0.76, 2.44, 17.62], [-0.0, 4.33, 17.96], [2.49, 6.99, 17.96], [1.52, 8.46, 18.77], [0.98, 5.79, 18.76], [-2.47, 4.63, 19.48], [-0.01, 1.97, 19.48], [-0.75, 3.85, 19.84], [3.25, 6.5, 19.8], [0.73, 7.44, 21.27], [-3.23, 4.82, 21.35], [2.41, 6.65, 21.5], [0.02, 4.02, 21.59], [3.99, 5.4, 22.16], [-1.59, 2.82, 22.21], [-0.29, 1.59, 23.02], [-2.44, 4.37, 23.13], [1.82, 6.4, 23.61], [0.69, 8.86, 23.62], [-3.53, 4.95, 36.45], [0.45, 1.76, 35.2], [-3.54, 4.96, 33.47], [0.45, 1.77, 31.91], [-3.53, 4.95, 30.26], [0.45, 1.77, 28.67], [-3.54, 4.95, 27.04], [0.65, 1.96, 25.38], [-0.54, 3.89, 36.45], [-1.54, 6.02, 35.2], [-0.54, 3.89, 33.47], [-1.54, 6.02, 31.91], [-0.55, 3.89, 30.27], [-1.54, 6.01, 28.66], [-0.55, 3.87, 27.03], [-1.71, 5.83, 25.35], [0.45, 7.08, 36.45], [-0.54, 9.21, 35.2], [0.45, 7.08, 33.47], [-0.54, 9.22, 31.91], [0.45, 7.08, 30.25], [-0.54, 9.21, 28.64], [0.45, 7.1, 26.95], [-0.49, 9.29, 25.35], [3.44, 6.02, 36.45], [-2.54, 2.83, 35.2], [3.44, 6.02, 33.47], [-2.54, 2.83, 31.91], [3.44, 6.02, 30.26], [-2.54, 2.81, 28.6], [3.46, 6.03, 27.01], [2.49, 7.92, 25.17], [2.45, 2.82, 36.45], [1.45, 4.95, 35.2], [2.45, 2.83, 33.47], [1.45, 4.96, 31.91], [2.45, 2.83, 30.26], [1.45, 4.97, 28.64], [2.48, 2.86, 27.05], [1.4, 4.98, 25.29]], "relaxed_positions_A": [[0.73, 3.52, 6.75], [-3.22, 6.18, 6.75], [2.32, 2.64, 7.17], [-4.81, 5.3, 7.17], [-0.96, 6.75, 7.73], [3.45, 4.09, 7.73], [-0.04, 8.25, 8.55], [-2.45, 5.59, 8.55], [1.71, 2.19, 8.98], [0.78, 4.85, 8.98], [-1.72, 5.75, 10.33], [-0.77, 8.41, 10.33], [0.0, 10.3, 10.7], [-2.49, 7.65, 10.7], [1.51, 3.79, 11.46], [0.98, 1.13, 11.46], [2.49, 5.26, 12.22], [0.0, 7.92, 12.22], [-0.76, 9.82, 12.56], [-1.74, 7.16, 12.56], [0.76, 2.76, 13.99], [-3.25, 5.42, 13.99], [-2.49, 7.32, 14.33], [0.0, 9.98, 14.33], [-0.98, 6.13, 15.09], [-1.51, 8.79, 15.09], [0.0, 7.6, 15.85], [2.49, 4.94, 15.85], [-3.25, 6.84, 16.19], [0.76, 4.18, 16.19], [3.25, 5.1, 17.62], [-0.76, 7.76, 17.62], [0.0, 9.65, 17.96], [-2.49, 6.99, 17.96], [1.51, 3.14, 18.74], [-4.01, 5.8, 18.75], [2.5, 4.61, 19.48], [-0.01, 7.26, 19.47], [-0.76, 9.16, 19.77], [-1.75, 6.5, 19.81], [0.74, 2.12, 21.32], [1.74, 4.78, 21.26], [-2.51, 6.68, 21.58], [0.04, 9.27, 21.5], [-0.96, 5.5, 22.28], [-1.46, 8.1, 22.21], [-0.09, 6.98, 23.33], [2.72, 4.16, 23.16], [-3.1, 6.39, 23.72], [0.82, 3.74, 23.61], [0.73, 8.84, 6.75], [1.76, 6.18, 6.75], [2.32, 7.96, 7.17], [0.18, 5.3, 7.17], [-0.96, 1.43, 7.73], [-1.53, 4.09, 7.73], [-0.04, 2.93, 8.55], [2.54, 5.59, 8.55], [1.71, 7.51, 8.98], [-4.2, 4.85, 8.98], [3.26, 5.75, 10.33], [-0.77, 3.09, 10.33], [0.0, 4.99, 10.7], [2.49, 7.65, 10.7], [-3.47, 3.79, 11.46], [0.98, 6.45, 11.46], [-2.49, 5.26, 12.22], [0.0, 2.6, 12.22], [-0.76, 4.5, 12.56], [3.25, 7.16, 12.56], [0.76, 8.08, 13.99], [1.74, 5.42, 13.99], [2.49, 7.32, 14.33], [0.0, 4.66, 14.33], [4.01, 6.13, 15.09], [-1.51, 3.47, 15.09], [0.0, 2.28, 15.85], [-2.49, 4.94, 15.85], [1.74, 6.84, 16.19], [0.76, 9.5, 16.19], [-1.74, 5.1, 17.62], [-0.76, 2.44, 17.62], [0.0, 4.33, 17.96], [2.49, 6.99, 17.96], [1.52, 8.48, 18.73], [0.98, 5.8, 18.71], [-2.47, 4.62, 19.5], [-0.01, 1.97, 19.5], [-0.73, 3.86, 19.83], [3.24, 6.51, 19.79], [0.75, 7.46, 21.22], [-3.26, 4.82, 21.32], [2.4, 6.63, 21.52], [0.05, 4.02, 21.62], [4.0, 5.41, 22.16], [-1.58, 2.82, 22.2], [-0.3, 1.59, 23.03], [-2.43, 4.37, 23.1], [1.82, 6.43, 23.6], [0.69, 8.86, 23.61], [-3.53, 4.96, 36.42], [0.46, 1.77, 35.16], [-3.53, 4.96, 33.43], [0.46, 1.77, 31.88], [-3.52, 4.96, 30.23], [0.46, 1.78, 28.62], [-3.54, 4.94, 27.04], [0.69, 1.99, 25.37], [-0.54, 3.89, 36.42], [-1.53, 6.02, 35.16], [-0.54, 3.9, 33.43], [-1.53, 6.03, 31.88], [-0.53, 3.9, 30.22], [-1.53, 6.01, 28.62], [-0.54, 3.88, 26.99], [-1.73, 5.8, 25.36], [0.46, 7.08, 36.42], [-0.54, 9.21, 35.16], [0.46, 7.09, 33.43], [-0.54, 9.22, 31.88], [0.46, 7.09, 30.22], [-0.53, 9.22, 28.63], [0.47, 7.11, 26.99], [-0.45, 9.24, 25.36], [3.45, 6.02, 36.42], [-2.53, 2.83, 35.16], [3.45, 6.02, 33.43], [-2.53, 2.84, 31.88], [3.46, 6.03, 30.22], [-2.53, 2.81, 28.56], [3.48, 6.03, 26.98], [2.5, 7.88, 25.12], [2.46, 2.83, 36.42], [1.46, 4.96, 35.16], [2.45, 2.83, 33.43], [1.46, 4.97, 31.88], [2.45, 2.84, 30.23], [1.46, 4.97, 28.6], [2.51, 2.87, 27.03], [1.42, 5.02, 25.27]], "largest_force_eV_per_A": 0.05}, "run_times": ["structure search with the learned potential PET-MAD and D3 (140 atoms): 367 s on 16 vCPUs (AMD EPYC).", "r²SCAN+rVV10 potentials and edges of a bulk crystal in our DFT code (10 atoms): 5 s on 16 vCPUs (AMD EPYC).", "HSE06 band edges of a bulk crystal in our DFT code (10 atoms): 7 s on 16 vCPUs (AMD EPYC).", "r²SCAN+rVV10 relaxation of a slab in our DFT code, 5 runs (40 to 140 atoms): 35 to 735 s each on 16 vCPUs (AMD EPYC, Intel Xeon).", "r²SCAN+rVV10 single point of a slab in our DFT code, 2 runs (140 atoms): 167 to 253 s each on 60 vCPUs (AMD EPYC).", "r²SCAN+rVV10 single point of a slab in our DFT code, 3 runs (40 to 100 atoms): 95 to 166 s each on 16 vCPUs (AMD EPYC, Intel Xeon)."]}